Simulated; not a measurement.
{"reaction": "TaCl5 + CH3SH → Ta(CH3S)Cl4 + HCl", "what": "Protolysis in the gas: the CH3S of CH3SH takes the place of Cl on Ta, and that leaves with its H.", "about": "One reaction of two uncharged molecules in the gas. The first is a precursor for atomic layer or chemical vapour deposition, a fragment of one or the product of its earlier exchanges, and the other a co-reactant, etchant, by-product or radical that it may meet. Such reactions run where doses overlap, and are only analogues of those on a surface. The reaction was listed by rule, so the same pair may react faster in another way, and its molecules may never have been made. Each is taken as a monomer, though some, such as BH3 and many of Al's, dimerise. Formulas show which atoms are joined, and no multiple bonds.", "method": {"program": "PySCF 2.15.1, in Gaussian basis sets with density fitting. Elements beyond Kr have scalar-relativistic core potentials, and lighter ones no relativity.", "search": "The learned potential OrbMol-v2 searched each molecule's shapes, conformers and spins. It sought the path from random guesses with the bonds half made, and by drawing the free molecules together, and followed each saddle down on both sides. Isomers of one complex are taken to interconvert freely.", "structures": "The lowest few forms of each molecule and the lowest path's saddles were relaxed in ωB97X-D3(BJ), in def2-TZVP with def2-SVP on C and H. So were that path's intermediates, and the reactants' complex and the deepest one where the potential binds them by over 34 kJ/mol, in one whole spin. That functional also gave the harmonic vibrations (by finite differences), the dipoles, the Mayer bond orders and the Hirshfeld charges, whose free atoms are spherical, spin-restricted Hartree–Fock ones.", "energies": "Single points on those structures in def2-TZVPD, with no counterpoise correction. ωB97M-V is the main method, and each molecule has the spin that is lowest in it. Open shells are unrestricted, and so is a singlet saddle, pair's complex or molecule with a partly filled d shell, where ωB97X-D3(BJ) finds that lower. Those states were tested for stability only in that functional, from which the others start. The d⁰ molecules of Cr, Ru and Os were tested too, unless a doubt says otherwise, but are taken as open shells only where all four functionals prefer that by 8 kJ/mol or more, since exact exchange favours it. Other singlet molecules are restricted and untested. r²SCAN has no exact exchange, and usually puts barriers too low. Spin–orbit coupling is left out, but for the levels of free O, OH and halogen atoms, which are from separate first-order PBE0 runs in our DFT code.", "CCSD(T)": "On restricted Hartree–Fock orbitals with a frozen core, in def2-TZVPP, plus MP2's change on going to def2-QZVPP. It isn't extrapolated to a complete basis. Transition metals' outer s and p shells, and the d shells of Ga to Br and In to I, are correlated in these valence bases with no counterpoise correction, which overbinds their saddles and complexes (by up to 26 kJ/mol, or 39%, in a few tests in MP2).", "thermal_terms": "Ideal gases at 1 bar, of rigid rotors with unscaled harmonic vibrations, each in one conformer. The entropy of modes under about 100 cm⁻¹ is damped by Grimme's formula. All the methods share these terms.", "rates": "Transition-state theory from the free reactants over each saddle, with Eckart's tunnelling. That is in series with their meeting, as hard spheres 5 Å across, and with the products' parting, by detailed balance with such a meeting (or for a single product, with its falling apart at kT/h). They're forward rates, in the limit of high pressure, with any complex in a steady state. An error of 10 kJ/mol changes one eightfold at 300 °C. The shared entropies' error can be tenfold too, and isn't in the spread."}, "known_errors": ["Against measurements on small molecules, ωB97M-V missed three of our five marks. Its reaction enthalpies are off by 7 kJ/mol on average (8%) in 27 cases with no transition metal, which passed, and by 20 (24%) in 14 with one, which missed. Its 16 rates of abstraction are off threefold on average, which passed. Its 12 other rates are off twentyfold, and their changes between like cases by 106%, which missed. The worst are its only two of transition metals: Ti(NMe2)4 with NH3 is ten million times too slow, for no known reason, and Fe(CO)4 with H2, which changes spin, 20,000 times too fast. Its 20 activation energies are off by 7 kJ/mol (42%), which missed. In that order CCSD(T), which lacks that Ti case, is off by 6%, 16%, elevenfold, eightfold and 21%. Four more cases have no calculated rate. Nearly all the rates are of silanes and germanes, and none is of Mo, W, Ru, Rh or Ir, nor of an exchange between centres, a silylation, an addition to an oxo or a transfer of O.", "In 47 random cases with a rate, most of them small, a separate search from other random starts gave one over ten times higher in 1 (2%), by 300,000 times, and over ten times lower in 2.", "DFT refines only the potential's lowest saddle for a stage, unless that fails. "], "molecules": {"TaCl5": {"spin": "singlet", "reacting_bonds": ["Ta–Cl 2.27 Å, order 1.22"], "charges_e": ["Ta +0.61"], "dipole_D": 0.0, "symmetry_number": 6}, "CH3SH": {"spin": "singlet", "reacting_bonds": ["H–S 1.34 Å, order 0.98"], "dipole_D": 1.59, "symmetry_number": 1}, "Ta(CH3S)Cl4": {"spin": "singlet", "reacting_bonds": ["Ta–S 2.34 Å, order 1.32"], "charges_e": ["Ta +0.55"], "dipole_D": 2.2, "symmetry_number": 1}, "HCl": {"spin": "singlet", "reacting_bonds": ["H–Cl 1.28 Å, order 0.99"], "dipole_D": 1.26, "symmetry_number": 1}}, "reaction_enthalpy_at_298_K_kJ_mol": {"ωB97M-V": 21.0, "PW6B95-D3(BJ)": 17.2, "PBE0-D3(BJ)": 15.9, "r²SCAN-D4": 19.2, "CCSD(T)": 13.6, "range": "7.4 kJ/mol, 43% of their mean size", "signs": "agree"}, "of_which_zero_point_kJ_mol": -2.7, "reaction_entropy_at_298_K_J_mol_K": -14.0, "ωB97M-V_reaction_free_energy_at_1_bar_kJ_mol": {"100 °C": 26.3, "200 °C": 27.7, "300 °C": 29.1, "400 °C": 30.3}, "paths": [{"whole_spin": "singlet", "tries": 192, "path": "The lowest found. A lower one may exist.", "stages": [{"saddle_between": "the reactants' complex and the products' complex, by descents in DFT", "imaginary_mode_cm-1": "302i", "enthalpy_over_the_free_reactants_at_298_K_kJ_mol": {"ωB97M-V": 21.5, "PW6B95-D3(BJ)": 14.1, "PBE0-D3(BJ)": 5.5, "r²SCAN-D4": 6.7, "CCSD(T)": 16.2, "range": "16.0 kJ/mol, 125% of their mean size", "signs": "agree"}, "of_which_zero_point_kJ_mol": -2.4, "entropy_at_298_K_J_mol_K": -166.1, "parting": ["Ta–Cl 2.72 Å, order 0.45", "H–S 1.82 Å, order 0.28"], "forming": ["Ta–S 2.49 Å, order 0.90", "H–Cl 1.42 Å, order 0.64"], "charge_on_the_first_reactants_atoms_e": -0.04, "structure_Å": "Ta 0.00 0.00 0.00; Cl -1.48 -0.61 -1.65; Cl 0.35 -2.10 0.74; Cl -0.30 2.52 -0.99; Cl -1.63 0.73 1.43; Cl 1.74 0.94 1.19; C 1.07 -0.19 -3.40; H 0.76 -1.24 -3.41; H 0.22 0.44 -3.69; H 1.89 -0.05 -4.12; S 1.72 0.27 -1.78; H 0.81 1.83 -1.56"}], "lowest_complexes_found": [{"what": "the reactants' complex", "enthalpy_over_the_free_reactants_at_298_K_kJ_mol": {"ωB97M-V": -72.8, "PW6B95-D3(BJ)": -74.2, "PBE0-D3(BJ)": -74.8, "r²SCAN-D4": -69.8, "range": "5.0 kJ/mol, 7% of their mean size", "signs": "agree"}, "entropy_at_298_K_J_mol_K": -155.3, "parting": ["Ta–Cl 2.33 Å, order 1.10", "H–S 1.34 Å, order 0.94"], "forming": ["Ta–S 2.70 Å, order 0.51", "H–Cl 2.90 Å, order 0.00"], "charge_on_the_first_reactants_atoms_e": -0.26}]}], "rates": {"°C": [100, 200, 300, 400], "log10_rate_constant_cm3_per_molecule_and_s": {"ωB97M-V": [-18.1, -17.3, -16.7, -16.2], "PW6B95-D3(BJ)": [-17.1, -16.5, -16.0, -15.7], "PBE0-D3(BJ)": [-15.9, -15.5, -15.2, -15.0], "r²SCAN-D4": [-16.0, -15.7, -15.4, -15.1], "CCSD(T)": [-17.3, -16.7, -16.2, -15.8], "range": [2.2, 1.8, 1.5, 1.2]}, "ωB97M-V_log10_chance_per_collision": [-8.6, -7.8, -7.3, -6.9], "ωB97M-V_limited_at_300_°C_by": "a saddle", "ωB97M-V_tunnelling_factor_at_the_highest_saddle": [1.1, 1.0, 1.0, 1.0]}, "run_times": ["search over shapes, conformers and spins, with the learned potential OrbMol-v2, 4 runs (2 to 10 atoms): 10 to 47 s each on 4 vCPUs (AMD EPYC).", "ωB97X-D3(BJ) relaxations and vibrations, and single points in four functionals, in PySCF, 2 runs (6 to 10 atoms): 623 to 1,361 s each on 8 vCPUs (AMD EPYC, Intel Xeon).", "ωB97X-D3(BJ) relaxations and vibrations, and single points in four functionals, in PySCF, 2 runs (2 to 6 atoms): 8 to 39 s each on 4 vCPUs (AMD EPYC).", "search for a reaction's path, with the learned potential OrbMol-v2, 2 runs (12 atoms): 210 to 314 s each on 16 vCPUs (AMD EPYC, Intel Xeon).", "ωB97X-D3(BJ) saddle search and vibrations, and single points in four functionals, in PySCF (12 atoms): 3,093 s on 16 vCPUs (Intel Xeon).", "ωB97X-D3(BJ) relaxation of a complex, its vibrations, and single points in four functionals, in PySCF (12 atoms): 763 s on 16 vCPUs (AMD EPYC).", "CCSD(T) in a triple-zeta basis, and MP2 in that and a quadruple-zeta one, in PySCF (12 atoms): 6,607 s on 32 vCPUs (AMD EPYC).", "CCSD(T) in a triple-zeta basis, and MP2 in that and a quadruple-zeta one, in PySCF, 2 runs (6 to 10 atoms): 460 to 2,562 s each on 16 vCPUs (AMD EPYC).", "CCSD(T) in a triple-zeta basis, and MP2 in that and a quadruple-zeta one, in PySCF, 2 runs (2 to 6 atoms): 4 to 28 s each on 4 vCPUs (AMD EPYC)."]}